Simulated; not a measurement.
{"formula": "CaPdAu5", "space_group": "I-4m2", "property": "Bader charges", "method": {"name": "r²SCAN, with Bader's analysis of the density", "program": "our DFT code", "known_error": "In our tests on over 100 crystals, our DFT code's and VASP's mean charges of an element differed by 0.01 e in the median, and by about 0.3 e at most, in perchlorates, where our DFT code's match a calculation with all the electrons."}, "notes": ["Sites are numbered by element in the order of the structure's list, and are given only where an element's atoms differ by 0.05 e or more.", "A Bader charge is not an oxidation state: in a salt it's usually smaller, and in an alloy it also counts how the atoms share the space.", "Our own script averages the atoms' charges, and gives any maximum of the density on a bond between two like atoms of a non-metal or metalloid to those atoms.", "Electrons between the atoms, as in an electride, count as an atom's unless the density has a maximum there.", "The values leave out spin–orbit coupling."], "structure": {"cell": {"a": 7.016, "c": 5.412}, "sites": [["Ca", "2a", 0, 0, 0], ["Pd", "2c", 0, 0.5, 0.25], ["Au", "2d", 0, 0.5, 0.75], ["Au", "8g", 0.3019, 0.3019, 0]], "relaxed_in": "r²SCAN", "starting_structure": "a guess, made by putting other elements into another crystal's structure, and relaxing or resizing it with learned potentials"}, "values": {"mean_charges_e": {"Ca": 1.5, "Pd": -0.01, "Au": -0.3}, "charges_of_unlike_sites_e": {"Au1": -0.13, "Au2": -0.34}, "mean_basin_volumes_Å3": {"Ca": 13.2, "Pd": 16.6, "Au": 20.7}}, "ground_state": {"method": "r²SCAN", "program": "our DFT code", "energy_above_hull_meV_per_atom": 0, "magnetic_order": "none"}, "run_times": {"this_property": ["Our DFT code, r²SCAN single point with Bader charges (7 atoms, 9×9×9 k-mesh): 28 s on 4 vCPUs (AMD EPYC)."]}}